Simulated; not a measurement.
{"reaction": "Ni(CH2CHCH2)Cp + Al(CH3)2Cl → NiCpCl + Al(CH2CHCH2)(CH3)2", "what": "Exchange of ligands in the gas: CH2CHCH2 on Ni changes places with Cl on the Al of Al(CH3)2Cl.", "abbreviations": {"Cp": "cyclopentadienyl, C5H5", "CH2CHCH2": "allyl"}, "about": "One reaction of two uncharged molecules in the gas. The first is a precursor for atomic layer or chemical vapour deposition, a fragment of one or the product of its earlier exchanges, and the other a co-reactant, etchant, by-product or radical that it may meet. Such reactions run where doses overlap, and are only analogues of those on a surface. The reaction was listed by rule, so the same pair may react faster in another way, and its molecules may never have been made. Each is taken as a monomer, though some, such as BH3 and many of Al's, dimerise. Formulas show which atoms are joined, and no multiple bonds.", "method": {"program": "PySCF 2.15.1, in Gaussian basis sets with density fitting. Elements beyond Kr have scalar-relativistic core potentials, and lighter ones no relativity.", "search": "The learned potential OrbMol-v2 searched each molecule's shapes, conformers and spins. It sought the path from random guesses with the bonds half made, and by drawing the free molecules together, and followed each saddle down on both sides. Isomers of one complex are taken to interconvert freely.", "structures": "The lowest few forms of each molecule and the lowest path's saddles were relaxed in ωB97X-D3(BJ), in def2-TZVP with def2-SVP on C and H. So were that path's intermediates, and the reactants' complex and the deepest one where the potential binds them by over 34 kJ/mol, in one whole spin. That functional also gave the harmonic vibrations (by finite differences), the dipoles, the Mayer bond orders and the Hirshfeld charges, whose free atoms are spherical, spin-restricted Hartree–Fock ones.", "energies": "Single points on those structures in def2-TZVPD, with no counterpoise correction. ωB97M-V is the main method, and each molecule has the spin that is lowest in it. Open shells are unrestricted, and so is a singlet saddle, pair's complex or molecule with a partly filled d shell, where ωB97X-D3(BJ) finds that lower. Those states were tested for stability only in that functional, from which the others start. The d⁰ molecules of Cr, Ru and Os were tested too, unless a doubt says otherwise, but are taken as open shells only where all four functionals prefer that by 8 kJ/mol or more, since exact exchange favours it. Other singlet molecules are restricted and untested. r²SCAN has no exact exchange, and usually puts barriers too low. Spin–orbit coupling is left out, but for the levels of free O, OH and halogen atoms, which are from separate first-order PBE0 runs in our DFT code.", "CCSD(T)": "On restricted Hartree–Fock orbitals with a frozen core, in def2-TZVPP, plus MP2's change on going to def2-QZVPP. It isn't extrapolated to a complete basis. Transition metals' outer s and p shells, and the d shells of Ga to Br and In to I, are correlated in these valence bases with no counterpoise correction, which overbinds their saddles and complexes (by up to 26 kJ/mol, or 39%, in a few tests in MP2).", "thermal_terms": "Ideal gases at 1 bar, of rigid rotors with unscaled harmonic vibrations, each in one conformer. The entropy of modes under about 100 cm⁻¹ is damped by Grimme's formula. All the methods share these terms.", "rates": "Transition-state theory from the free reactants over each saddle, with Eckart's tunnelling. That is in series with their meeting, as hard spheres 5 Å across, and with the products' parting, by detailed balance with such a meeting (or for a single product, with its falling apart at kT/h). They're forward rates, in the limit of high pressure, with any complex in a steady state. An error of 10 kJ/mol changes one eightfold at 300 °C. The shared entropies' error can be tenfold too, and isn't in the spread."}, "known_errors": ["Against measurements on small molecules, ωB97M-V missed three of our five marks. Its reaction enthalpies are off by 7 kJ/mol on average (8%) in 27 cases with no transition metal, which passed, and by 20 (24%) in 14 with one, which missed. Its 16 rates of abstraction are off threefold on average, which passed. Its 12 other rates are off twentyfold, and their changes between like cases by 106%, which missed. The worst are its only two of transition metals: Ti(NMe2)4 with NH3 is ten million times too slow, for no known reason, and Fe(CO)4 with H2, which changes spin, 20,000 times too fast. Its 20 activation energies are off by 7 kJ/mol (42%), which missed. In that order CCSD(T), which lacks that Ti case, is off by 6%, 16%, elevenfold, eightfold and 21%. Four more cases have no calculated rate. Nearly all the rates are of silanes and germanes, and none is of Mo, W, Ru, Rh or Ir, nor of an exchange between centres, a silylation, an addition to an oxo or a transfer of O.", "In 47 random cases with a rate, most of them small, a separate search from other random starts gave one over ten times higher in 1 (2%), by 300,000 times, and over ten times lower in 2.", "DFT refines only the potential's lowest saddle for a stage, unless that fails. "], "molecules": {"Ni(CH2CHCH2)Cp": {"spin": "singlet", "reacting_bonds": ["Ni–C 1.94 Å, order 0.55; summed over that group's 3 donor atoms, 1.96"], "charges_e": ["Ni +0.10"], "dipole_D": 0.98, "symmetry_number": 1}, "Al(CH3)2Cl": {"spin": "singlet", "reacting_bonds": ["Al–Cl 2.11 Å, order 1.14"], "charges_e": ["Al +0.58"], "dipole_D": 2.18, "symmetry_number": 2}, "NiCpCl": {"spin": "triplet", "reacting_bonds": ["Ni–Cl 2.10 Å, order 1.02"], "charges_e": ["Ni +0.26"], "dipole_D": 4.03, "symmetry_number": 5}, "Al(CH2CHCH2)(CH3)2": {"spin": "singlet", "reacting_bonds": ["Al–C 2.00 Å, order 0.89; summed over that group's 3 donor atoms, 1.48"], "charges_e": ["Al +0.49"], "dipole_D": 0.7, "symmetry_number": 1}}, "reaction_enthalpy_at_298_K_kJ_mol": {"ωB97M-V": 82.0, "PW6B95-D3(BJ)": 77.6, "PBE0-D3(BJ)": 77.0, "r²SCAN-D4": 117.7, "CCSD(T)": 144.3, "range": "67.3 kJ/mol, 67% of their mean size", "signs": "agree"}, "of_which_zero_point_kJ_mol": -2.7, "reaction_entropy_at_298_K_J_mol_K": 16.2, "ωB97M-V_reaction_free_energy_at_1_bar_kJ_mol": {"100 °C": 76.0, "200 °C": 74.3, "300 °C": 72.7, "400 °C": 71.1}, "paths": [{"whole_spin": "singlet", "tries": 88, "path": "The lowest found. A lower one may exist.", "stages": [{"saddle_between": "the reactants' complex and an intermediate with both the old and the new bonds, by descents on the potential, whose saddle is like this one", "imaginary_mode_cm-1": "114i", "enthalpy_over_the_free_reactants_at_298_K_kJ_mol": {"ωB97M-V": 12.6, "PW6B95-D3(BJ)": 3.4, "PBE0-D3(BJ)": 4.5, "r²SCAN-D4": 18.8, "range": "15.4 kJ/mol, 157% of their mean size", "signs": "agree"}, "of_which_zero_point_kJ_mol": 1.8, "entropy_at_298_K_J_mol_K": -193.1, "parting": ["Ni–C 2.00 Å, order 0.47; summed over that group's 3 donor atoms, 1.51", "Al–Cl 2.21 Å, order 0.81"], "forming": ["Ni–Cl 2.65 Å, order 0.28", "Al–C 2.21 Å, order 0.52"], "other_bonds_between_the_two": ["Ni–Al 2.81 Å, order 0.12"], "charge_on_the_first_reactants_atoms_e": 0.25, "spin_on_them": 0.0, "structure_Å": "Ni 0.00 0.00 0.00; C -2.14 0.11 -0.08; H -2.35 -0.94 0.14; H -2.59 0.54 -0.97; C -1.55 0.93 0.87; H -1.50 2.00 0.68; C -0.86 0.38 2.03; H -1.51 -0.33 2.57; H -0.46 1.13 2.72; C 2.08 -0.13 -0.57; H 2.79 -0.76 -0.04; C 1.28 -0.52 -1.67; H 1.24 -1.51 -2.11; C 0.46 0.59 -2.01; H -0.29 0.61 -2.80; C 0.84 1.71 -1.19; H 0.40 2.70 -1.23; C 1.83 1.26 -0.30; H 2.30 1.85 0.49; Al 0.50 -1.31 2.44; C -0.36 -2.08 4.02; H 0.22 -2.95 4.39; H -1.39 -2.45 3.83; H -0.42 -1.36 4.86; C 2.38 -0.80 2.68; H 3.06 -1.53 2.21; H 2.61 -0.80 3.76; H 2.64 0.20 2.29; Cl 0.02 -2.56 0.68"}, {"no_barrier": "On the potential the free products can fall together into an intermediate with both the old and the new bonds with no barrier. ωB97X-D3(BJ) single points at 17 places on that approach, from +62 to -142 kJ/mol over those molecules in their lowest spins, show none over 4 kJ/mol, though one between two of them wouldn't show, and that functional and basis tend to bind more than ωB97M-V does."}], "lowest_complexes_found": [{"what": "an intermediate with both the old and the new bonds", "enthalpy_over_the_free_reactants_at_298_K_kJ_mol": {"ωB97M-V": -33.5, "PW6B95-D3(BJ)": -36.6, "PBE0-D3(BJ)": -40.6, "r²SCAN-D4": -24.9, "range": "15.7 kJ/mol, 46% of their mean size", "signs": "agree"}, "entropy_at_298_K_J_mol_K": -181.0, "parting": ["Ni–C 2.08 Å, order 0.60; summed over that group's 3 donor atoms, 0.92", "Al–Cl 2.30 Å, order 0.59"], "forming": ["Ni–Cl 2.24 Å, order 0.60", "Al–C 2.05 Å, order 0.74; summed over that group's 3 donor atoms, 0.81"], "charge_on_the_first_reactants_atoms_e": 0.17, "spin_on_them": 0.01}, {"what": "the reactants' complex", "enthalpy_over_the_free_reactants_at_298_K_kJ_mol": {"ωB97M-V": -36.2, "PW6B95-D3(BJ)": -40.7, "PBE0-D3(BJ)": -33.4, "r²SCAN-D4": -33.5, "range": "7.3 kJ/mol, 20% of their mean size", "signs": "agree"}, "entropy_at_298_K_J_mol_K": -188.8, "parting": ["Ni–C 1.97 Å, order 0.58; summed over that group's 3 donor atoms, 2.02", "Al–Cl 2.15 Å, order 1.02"], "forming": ["Ni–Cl 3.62 Å, order 0.02", "Al–C 3.39 Å, order 0.00"], "other_bonds_between_the_two": ["Ni–Al 2.92 Å, order 0.12", "C–Al 2.75 Å, order 0.15"], "charge_on_the_first_reactants_atoms_e": 0.23}]}, {"whole_spin": "triplet", "tries": 88, "path": "The lowest found. A lower one may exist.", "stages": [{"no_saddle_in_DFT": "On the potential the free reactants can fall together into an intermediate with both the old and the new bonds with no barrier. ωB97X-D3(BJ) single points at 17 places on that approach, from +46 to -66 kJ/mol over those molecules in their lowest spins, rise by 4 kJ/mol, so there may be a barrier of up to about that, but a search from their top found no saddle of this reaction."}, {"no_barrier": "On the potential the free products can fall together into an intermediate with both the old and the new bonds with no barrier. ωB97X-D3(BJ) single points at 17 places on that approach, from -15 to -150 kJ/mol over those molecules in their lowest spins, show none over 4 kJ/mol, though one between two of them wouldn't show, and that functional and basis tend to bind more than ωB97M-V does."}]}], "rates": {"whole_spin": "triplet", "no_saddle": "The methods enter only by the reaction's free energy, so their agreement says nothing of the rate's error.", "°C": [100, 200, 300, 400], "log10_rate_constant_cm3_per_molecule_and_s": {"ωB97M-V": [-20.2, -17.7, -16.1, -14.9], "PW6B95-D3(BJ)": [-19.6, -17.2, -15.7, -14.6], "PBE0-D3(BJ)": [-19.5, -17.2, -15.6, -14.6], "r²SCAN-D4": [-25.2, -21.7, -19.3, -17.7], "CCSD(T)": [-28.9, -24.6, -21.8, -19.8], "range": [9.4, 7.4, 6.2, 5.2]}, "ωB97M-V_log10_chance_per_collision": [-10.6, -8.2, -6.6, -5.5], "ωB97M-V_limited_at_300_°C_by": "the products' parting, so this is only a ceiling, and the need to line up can make the real rate far lower"}, "doubts": ["Some of these results are doubtful; see the notes after them."], "notes_on_the_results": {"doubts": ["CCSD(T) is unsure for Ni(CH2CHCH2)Cp, whose T1 diagnostic is 0.048.", "The singlet saddle mixes spins (⟨S²⟩ is 0.74 in ωB97M-V, for 0), so one determinant describes it poorly, and nothing was projected out.", "A complex mixes spins (⟨S²⟩ is 0.39 in ωB97M-V, for 0), so one determinant describes it poorly, and nothing was projected out.", "A stage of the triplet path has no saddle in DFT, and its rate takes that stage to be no bottleneck.", "The rate is the triplet path's, which the reactants in their lowest spins can reach only by a change of spin. That crossing wasn't calculated, and can make it far slower.", "The singlet path, which the reactants enter with no crossing, gives a log10 rate constant of -17.2 at 300 °C in ωB97M-V, which is what would remain if they never crossed on the way in."]}, "run_times": ["search over shapes, conformers and spins, with the learned potential OrbMol-v2, 4 runs (10 to 19 atoms): 28 to 191 s each on 4 vCPUs (AMD EPYC).", "ωB97X-D3(BJ) relaxations and vibrations, and single points in four functionals, in PySCF, 3 runs (12 to 19 atoms): 401 to 1,217 s each on 8 vCPUs (AMD EPYC, Intel Xeon).", "ωB97X-D3(BJ) relaxations and vibrations, and single points in four functionals, in PySCF (10 atoms): 141 s on 4 vCPUs (AMD EPYC).", "search for a reaction's path, with the learned potential OrbMol-v2, 2 runs (29 atoms): 1,066 to 1,562 s each on 16 vCPUs (AMD EPYC).", "ωB97X-D3(BJ) saddle search and vibrations, and single points in four functionals, in PySCF (29 atoms): 10,668 s on 16 vCPUs (AMD EPYC).", "ωB97X-D3(BJ) single points along a path, in PySCF, 2 runs (29 atoms): 2,851 to 3,853 s each on 16 vCPUs (AMD EPYC).", "ωB97X-D3(BJ) relaxation of a complex, its vibrations, and single points in four functionals, in PySCF, 2 runs (29 atoms): 3,450 to 8,547 s each on 16 vCPUs (Intel Xeon).", "ωB97X-D3(BJ) single points along a path, and a saddle search from its top, in PySCF (29 atoms): 10,515 s on 16 vCPUs (AMD EPYC).", "CCSD(T) in a triple-zeta basis, and MP2 in that and a quadruple-zeta one, in PySCF, 2 runs (12 to 19 atoms): 6,221 to 7,121 s each on 32 vCPUs (AMD EPYC).", "CCSD(T) in a triple-zeta basis, and MP2 in that and a quadruple-zeta one, in PySCF (10 atoms): 167 s on 8 vCPUs (AMD EPYC).", "CCSD(T) in a triple-zeta basis, and MP2 in that and a quadruple-zeta one, in PySCF (17 atoms): 924 s on 16 vCPUs (AMD EPYC)."]}